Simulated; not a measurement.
{"material": "P6₃/mmc InGaO₃(10-12) on Fm-3m SnTe(110)", "family": "junctions of semiconductors and insulators", "design": {"substrate": "SnTe", "film": "InGaO3", "fit": 1}, "method": "One abrupt interface between two stoichiometric slabs in vacuum, at 0 K, with the film strained to the substrate. Indices are on the axes of each space group's standard setting. Each crystal was relaxed beforehand in r²SCAN+rVV10 in VASP. The learned potential PET-MAD ranked its faces and endings, and with D3 chose the arrangement, and but for magnetic metals and some other magnets set the film's thinning and inner displacements and each slab's far face, which DFT holds as they are. r²SCAN+rVV10 in our DFT code (PAW, 480 eV, dipole correction) relaxed up to 6 Å on each side of the interface, and the same atoms of each slab alone, for up to three pairs of endings. The values are those of the pair with the highest work of separation less the cost of its two cuts, which is the potential's less what the bare slabs gain in DFT. Band edges are those of the unstrained bulk crystals in HSE06, plus any spin–orbit shift, lined up by the atoms' potentials in each slab's middle, and followed to the interface along any field there. The spin–orbit shifts of SnTe are HSE06's own, on that build. They're how far the whole zone's edges move, against the mean potential, when the coupling is turned on. The spin–orbit shifts of InGaO₃ are from r²SCAN in VASP.", "check_against_measurements": {"summary": "The valence offsets were compared with published measurements on 103 pairs, whatever face was measured, and the conduction offsets on 40, many of them derived from measured gaps. They were 0.91 and 0.93 eV off (root mean square). Half of the valence offsets were within 0.38 eV, but 19 missed by over 1 eV, and the worst by 3.9 eV. Sorted afterwards, those with a face that is said to be made neutral by a partly filled plane, or with a warning of a field, did no better than predicting no change, and those with a gap of over 6 eV were about 1.2 eV off. The work and the dipole are unchecked. About a fifth of the library was added after this comparison: most of its magnets, ordered alloys and semimetals, every crystal of over 24 atoms, and those with Pr, Nd or a noble gas.", "properties": {"valence offset": {"bar": "missed, with a mean error in a change of 0.92 eV, against a bar of 0.35 and 1.76 for predicting no change", "least_change_taken_as_resolved": "0.95 eV"}, "conduction offset": {"bar": "missed, with a mean error in a change of 0.70 eV, against a bar of 0.35 and 1.42 for predicting no change", "least_change_taken_as_resolved": "0.95 eV"}}}, "known_limit": "Our DFT code often warns that a k-mesh, which is shifted off Γ, lacks the crystal's symmetry. For 107 bulk crystals with that warning, the HSE06 gaps were within 0.1 eV of VASP's. Its effect on the slabs is untested.", "warnings": ["Nothing tests how far the two crystals would react in time, or whether this interface could be grown. Other faces, endings or oxygen contents can give very different values."], "caution": "Some of these results are doubtful; see the notes after them.", "substrate": {"formula": "SnTe", "space_group": "Fm-3m", "lattice_lengths_A": [6.337, 6.337, 6.337], "face": "(110)", "cells_in_the_ending": 1, "outer_planes_before_relaxing": "SnTe, SnTe at 2.2 Å", "on_the_relaxed_bare_face": "each element's outermost atom lies at a depth of 0.0 Å for Te and 0.1 Å for Sn", "hse06_gap_eV": null, "r2scan_rvv10_gap_without_spin_orbit_coupling_eV": 0.06, "spin_orbit_coupling_included": true, "bare_ionisation_energy_eV": null, "bare_electron_affinity_eV": null}, "film": {"formula": "InGaO3", "space_group": "P6_3/mmc", "lattice_lengths_A": [3.322, 3.322, 12.027], "face": "(10-12)", "cells_in_the_ending": 1, "outer_planes_before_relaxing": "O₂, GaO at 0.9 Å, In₂ at 1.3 Å, GaO at 1.7 Å (the cut goes through a plane of O₄, and leaves it partly filled, with O₂)", "on_the_relaxed_bare_face": "each element's outermost atom lies at a depth of 0.0 Å for O, 1.0 Å for Ga and 1.2 Å for In", "note": "The lattice lengths are the unstrained crystal's, and the bare levels the strained film's.", "hse06_gap_eV": 3.29, "r2scan_rvv10_gap_without_spin_orbit_coupling_eV": 2.19, "spin_orbit_coupling_included": true, "bare_ionisation_energy_eV": 9.3, "bare_electron_affinity_eV": 6.02}, "fit": "2 cells of InGaO₃(10-12) on 3 of SnTe(110), with [1-210] along [001], in 85.2 Å² and 200 atoms; the film is strained by +0.8% and −4.6% in the plane and +2.0% along its normal", "values": {"valence_offset_eV": null, "conduction_offset_eV": null, "work_of_separation_J_per_m2": 0.97, "shortest_distance_across_A": 2.09, "interface_dipole_eV": 0.95, "alignment": null}, "standard_errors": {"valence_offset_eV": null, "conduction_offset_eV": null, "interface_dipole_eV": 0.2}, "definitions": {"valence_offset_eV": "The film's valence edge less the substrate's.", "conduction_offset_eV": "The film's conduction edge less the substrate's.", "work_of_separation_J_per_m2": "The energy to part the interface into two relaxed slabs, with the film still strained.", "shortest_distance_across_A": "The shortest distance between an atom of the substrate and one of the film.", "interface_dipole_eV": "How far joining raises the film's levels against the substrate's, from where a common vacuum level puts them.", "standard_errors": "Rough allowances for tied endings, a field in a slab, charge in r²SCAN's bands or a semimetal's gap on the k-mesh. They aren't statistical, and leave out the method's own error."}, "search": ["the learned potential PET-MAD, with D3's dispersion, relaxed 32 placings, and has a work of separation of 1.04 J/m² for this one", "SnTe ends, before relaxing and in one cell of its face, in SnTe, SnTe at 2.2 Å", "InGaO₃ ends, before relaxing and in one cell of its face, in O₂, GaO at 0.9 Å, In₂ at 1.3 Å, GaO at 1.7 Å (the cut goes through a plane of O₄, and leaves it partly filled, with O₂)"], "other_endings": [], "bonding": "shortest distance across 2.09 Å (O–Sn, the film's atom first); contacts within 1.17 times their covalent radii and 0.7 Å of both atoms' shortest: O–Sn 3.5 per nm² at 2.09–2.33 Å, In–Te 1.2 per nm² at 3.02 Å", "structure": {"cell_A": [[0.0, 6.337, 0.0], [-13.443, 0.0, 0.0], [0.0, 0.0, 53.76]], "symbols": "Sn Te Sn Te Sn Te Sn Te Sn Te Sn Te Sn Te Sn Te Sn Te Sn Te Sn Te Sn Te Sn Te Sn Te Sn Te Sn Te Sn Te Sn Te Sn Te Sn Te Sn Te Sn Te Sn Te Sn Te Sn Te Sn Te Sn Te Sn Te Sn Te Sn Te O O Ga O In In O Ga O O O O Ga O In In O Ga O O O O Ga O In In O Ga O O O O Ga O In In O Ga O O O O Ga O In In O Ga O O O O Ga O In In O Ga O O O O Ga O In In O Ga O O O O Ga O In In O Ga O O O O Ga O In In O Ga O O O O Ga O In In O Ga O O O O Ga O In In O Ga O O O O Ga O In In O Ga O O O O Ga O In In O Ga O O O O Ga O In In O Ga O O", "substrate_atoms": 60, "positions_from_the_learned_potential_A": [[-6.72, 3.33, 6.85], [-6.73, 6.26, 6.75], [-8.96, 6.33, 8.78], [-4.48, 3.12, 8.86], [-6.72, 3.17, 11.24], [-6.72, 0.0, 11.24], [-8.96, 6.34, 13.48], [-8.96, 3.17, 13.48], [-6.72, 3.17, 15.72], [-6.72, 0.0, 15.72], [-8.96, 0.0, 17.96], [-8.96, 3.17, 17.96], [-6.72, 3.17, 20.2], [-6.72, 6.34, 20.2], [-8.88, 6.23, 22.48], [-8.89, 3.11, 22.32], [-6.64, 3.13, 24.87], [-6.76, 6.17, 24.73], [-8.93, 6.22, 26.65], [-8.98, 2.81, 26.82], [-2.24, 3.33, 6.85], [-2.24, 6.26, 6.75], [-4.48, 6.33, 8.78], [-0.0, 3.12, 8.86], [-2.24, 3.17, 11.24], [-2.24, 0.0, 11.24], [-4.48, 6.34, 13.48], [-4.48, 3.17, 13.48], [-2.24, 3.17, 15.72], [-2.24, 0.0, 15.72], [-4.48, 0.0, 17.96], [-4.48, 3.17, 17.96], [-2.24, 3.17, 20.2], [-2.24, 6.34, 20.2], [-4.41, 0.1, 22.52], [-4.54, 3.18, 22.31], [-2.31, 3.4, 24.73], [-2.52, 0.29, 24.98], [-3.81, 1.05, 27.65], [-4.47, 3.68, 26.93], [-11.2, 3.33, 6.85], [-11.21, 6.26, 6.75], [-13.44, 6.33, 8.78], [-8.96, 3.12, 8.86], [-11.2, 3.17, 11.24], [-11.2, 0.0, 11.24], [0.0, 6.34, 13.48], [0.0, 3.17, 13.48], [-11.2, 3.17, 15.72], [-11.2, 0.0, 15.72], [0.0, 0.0, 17.96], [0.0, 3.17, 17.96], [-11.2, 3.17, 20.2], [-11.2, 6.34, 20.2], [-13.44, 0.06, 22.37], [-13.43, 3.11, 22.34], [-11.22, 3.0, 24.62], [-11.06, 6.14, 24.62], [-13.37, 5.71, 27.07], [-0.03, 2.93, 26.46], [-8.83, 2.03, 47.01], [-12.84, 2.02, 46.84], [-13.1, 0.43, 46.08], [-4.21, 0.44, 46.21], [-9.27, 0.44, 45.89], [-2.93, 2.02, 45.53], [-1.47, 0.43, 45.37], [-5.67, 0.44, 45.06], [-7.4, 0.44, 44.5], [-12.1, 0.43, 44.44], [-5.09, 2.02, 44.23], [-9.8, 2.02, 44.35], [-11.57, 2.02, 43.56], [-2.68, 2.02, 43.37], [-8.09, 2.02, 43.08], [-1.26, 0.43, 43.05], [-13.34, 2.02, 42.62], [-4.44, 2.02, 42.47], [-6.25, 2.02, 41.8], [-10.77, 2.02, 41.79], [-4.02, 0.44, 41.61], [-8.53, 3.6, 41.7], [-10.33, 3.6, 40.86], [-1.42, 0.42, 40.84], [-6.75, 0.43, 40.4], [-0.03, 2.02, 40.4], [-12.08, 3.62, 39.97], [-3.18, 0.44, 39.94], [-4.97, 0.45, 39.13], [-9.52, 0.44, 39.14], [-2.74, 2.02, 39.02], [-7.29, 2.01, 39.03], [-9.08, 2.02, 38.22], [-0.17, 2.01, 38.19], [-5.5, 2.02, 37.76], [-12.22, 0.44, 37.76], [-10.83, 2.03, 37.32], [-1.93, 2.02, 37.3], [-3.72, 2.03, 36.48], [-8.26, 2.02, 36.49], [-1.49, 0.44, 36.38], [-6.04, 3.59, 36.38], [-7.83, 3.6, 35.57], [-12.36, 0.42, 35.54], [-4.25, 0.43, 35.11], [-10.97, 2.02, 35.11], [-9.58, 3.62, 34.68], [-0.68, 0.44, 34.65], [-2.46, 0.44, 33.79], [-7.04, 0.45, 33.84], [-0.2, 2.02, 33.72], [-4.78, 2.02, 33.72], [-6.55, 2.03, 32.95], [-11.06, 2.01, 32.81], [-3.02, 2.02, 32.44], [-9.6, 0.45, 32.52], [-8.27, 2.05, 31.97], [-12.83, 2.05, 32.02], [-1.2, 2.11, 31.24], [-5.71, 2.01, 31.25], [-12.6, 0.41, 31.02], [-3.54, 3.62, 30.88], [-5.33, 3.63, 30.38], [-9.66, 0.44, 30.21], [-1.47, 0.39, 30.03], [-8.22, 2.06, 29.75], [-6.86, 3.65, 29.35], [-11.38, 0.45, 29.56], [-11.78, 1.99, 28.75], [-2.11, 1.81, 28.62], [-8.83, 5.2, 47.01], [-12.84, 5.19, 46.84], [-13.1, 3.6, 46.08], [-4.21, 3.6, 46.21], [-9.27, 3.61, 45.89], [-2.93, 5.19, 45.53], [-1.47, 3.6, 45.37], [-5.67, 3.6, 45.06], [-7.4, 3.61, 44.5], [-12.1, 3.6, 44.44], [-5.09, 5.19, 44.23], [-9.8, 5.19, 44.35], [-11.57, 5.19, 43.56], [-2.68, 5.19, 43.37], [-8.09, 5.19, 43.08], [-1.26, 3.6, 43.05], [-13.34, 5.18, 42.62], [-4.44, 5.19, 42.47], [-6.25, 5.19, 41.8], [-10.77, 5.19, 41.79], [-4.02, 3.6, 41.61], [-8.53, 0.44, 41.7], [-10.33, 0.43, 40.86], [-1.42, 3.59, 40.84], [-6.75, 3.6, 40.4], [-0.03, 5.19, 40.4], [-12.08, 0.45, 39.97], [-3.18, 3.61, 39.94], [-4.97, 3.62, 39.13], [-9.52, 3.6, 39.14], [-2.74, 5.19, 39.02], [-7.29, 5.18, 39.03], [-9.08, 5.19, 38.22], [-0.17, 5.18, 38.19], [-5.5, 5.19, 37.76], [-12.22, 3.6, 37.76], [-10.83, 5.2, 37.32], [-1.93, 5.19, 37.3], [-3.72, 5.2, 36.48], [-8.26, 5.19, 36.49], [-1.49, 3.61, 36.38], [-6.04, 0.42, 36.38], [-7.83, 0.43, 35.57], [-12.36, 3.59, 35.54], [-4.25, 3.6, 35.11], [-10.97, 5.19, 35.11], [-9.58, 0.45, 34.68], [-0.68, 3.61, 34.65], [-2.47, 3.59, 33.78], [-7.02, 3.61, 33.84], [-0.2, 5.19, 33.75], [-4.78, 5.19, 33.73], [-6.55, 5.2, 32.97], [-11.06, 5.22, 32.83], [-3.01, 5.18, 32.46], [-9.65, 3.61, 32.48], [-8.27, 5.19, 32.03], [-12.84, 5.15, 32.05], [-1.22, 5.06, 31.3], [-5.75, 5.25, 31.24], [-12.43, 3.62, 31.04], [-3.48, 0.41, 31.01], [-5.25, 0.46, 30.25], [-9.66, 3.67, 30.17], [-1.7, 3.56, 29.73], [-8.15, 5.22, 29.87], [-6.91, 0.47, 29.29], [-11.39, 3.6, 29.46], [-11.78, 5.23, 28.66], [-1.4, 5.24, 28.56]], "relaxed_positions_A": [[-6.72, 3.33, 6.85], [-6.73, 6.26, 6.75], [-8.96, 6.33, 8.78], [-4.48, 3.12, 8.86], [-6.72, 3.17, 11.24], [-6.72, 0.0, 11.24], [-8.96, 6.34, 13.48], [-8.96, 3.17, 13.48], [-6.72, 3.17, 15.72], [-6.72, 0.0, 15.72], [-8.96, 0.0, 17.96], [-8.96, 3.17, 17.96], [-6.72, 3.17, 20.2], [-6.72, 6.34, 20.2], [-8.88, 6.22, 22.49], [-8.9, 3.1, 22.35], [-6.67, 3.12, 24.85], [-6.73, 6.18, 24.75], [-8.94, 6.2, 26.62], [-9.0, 2.79, 26.84], [-2.24, 3.33, 6.85], [-2.24, 6.26, 6.75], [-4.48, 6.33, 8.78], [-0.0, 3.12, 8.86], [-2.24, 3.17, 11.24], [-2.24, 0.0, 11.24], [-4.48, 6.34, 13.48], [-4.48, 3.17, 13.48], [-2.24, 3.17, 15.72], [-2.24, 0.0, 15.72], [-4.48, 0.0, 17.96], [-4.48, 3.17, 17.96], [-2.24, 3.17, 20.2], [-2.24, 6.34, 20.2], [-4.44, 0.13, 22.46], [-4.54, 3.15, 22.34], [-2.4, 3.49, 24.83], [-2.48, 0.23, 24.94], [-3.79, 0.97, 27.64], [-4.54, 3.62, 27.03], [-11.2, 3.33, 6.85], [-11.21, 6.26, 6.75], [-13.44, 6.33, 8.78], [-8.96, 3.12, 8.86], [-11.2, 3.17, 11.24], [-11.2, 0.0, 11.24], [0.0, 6.34, 13.48], [0.0, 3.17, 13.48], [-11.2, 3.17, 15.72], [-11.2, 0.0, 15.72], [0.0, 0.0, 17.96], [0.0, 3.17, 17.96], [-11.2, 3.17, 20.2], [-11.2, 6.34, 20.2], [-13.46, 0.11, 22.36], [-13.45, 3.12, 22.39], [-11.26, 2.99, 24.62], [-11.1, 6.14, 24.62], [-13.4, 5.71, 27.05], [-0.07, 2.94, 26.5], [-8.8, 2.05, 46.99], [-12.8, 2.04, 46.82], [-13.06, 0.46, 46.06], [-4.17, 0.46, 46.19], [-9.24, 0.46, 45.87], [-2.9, 2.04, 45.51], [-1.44, 0.45, 45.35], [-5.63, 0.46, 45.04], [-7.36, 0.46, 44.48], [-12.06, 0.45, 44.42], [-5.06, 2.04, 44.21], [-9.77, 2.04, 44.33], [-11.53, 2.04, 43.54], [-2.64, 2.04, 43.36], [-8.06, 2.04, 43.06], [-1.22, 0.45, 43.03], [-13.31, 2.04, 42.6], [-4.4, 2.04, 42.45], [-6.21, 2.04, 41.78], [-10.73, 2.04, 41.77], [-3.98, 0.46, 41.59], [-8.5, 3.63, 41.69], [-10.3, 3.62, 40.84], [-1.39, 0.45, 40.82], [-6.72, 0.46, 40.38], [0.0, 2.04, 40.38], [-12.05, 3.64, 39.95], [-3.14, 0.46, 39.93], [-4.93, 0.47, 39.11], [-9.48, 0.46, 39.12], [-2.71, 2.04, 39.0], [-7.26, 2.03, 39.01], [-9.04, 2.04, 38.2], [-0.14, 2.03, 38.17], [-5.47, 2.04, 37.74], [-12.19, 0.46, 37.74], [-10.8, 2.05, 37.31], [-1.89, 2.04, 37.28], [-3.68, 2.05, 36.46], [-8.23, 2.04, 36.47], [-1.45, 0.46, 36.36], [-6.0, 3.61, 36.37], [-7.79, 3.62, 35.55], [-12.33, 0.45, 35.52], [-4.22, 0.46, 35.09], [-10.94, 2.04, 35.09], [-9.55, 3.64, 34.66], [-0.64, 0.46, 34.63], [-2.42, 0.46, 33.79], [-7.0, 0.47, 33.83], [-0.17, 2.04, 33.72], [-4.75, 2.04, 33.73], [-6.54, 2.05, 32.92], [-11.04, 2.03, 32.82], [-3.0, 2.04, 32.41], [-9.58, 0.48, 32.47], [-8.24, 2.07, 31.95], [-12.81, 2.07, 32.0], [-1.17, 2.13, 31.23], [-5.65, 2.03, 31.25], [-12.58, 0.43, 31.03], [-3.52, 3.64, 30.9], [-5.31, 3.65, 30.34], [-9.67, 0.47, 30.21], [-1.44, 0.41, 30.02], [-8.23, 2.09, 29.68], [-6.87, 3.67, 29.38], [-11.38, 0.46, 29.53], [-11.8, 2.01, 28.76], [-2.15, 1.8, 28.64], [-8.8, 5.22, 46.99], [-12.8, 5.21, 46.82], [-13.06, 3.62, 46.06], [-4.17, 3.63, 46.19], [-9.24, 3.63, 45.87], [-2.9, 5.21, 45.51], [-1.44, 3.62, 45.35], [-5.63, 3.63, 45.04], [-7.36, 3.63, 44.48], [-12.06, 3.62, 44.42], [-5.06, 5.21, 44.21], [-9.77, 5.21, 44.33], [-11.53, 5.21, 43.54], [-2.64, 5.21, 43.36], [-8.06, 5.21, 43.06], [-1.22, 3.62, 43.03], [-13.31, 5.21, 42.6], [-4.4, 5.21, 42.45], [-6.21, 5.21, 41.78], [-10.73, 5.21, 41.77], [-3.98, 3.63, 41.59], [-8.5, 0.46, 41.69], [-10.3, 0.46, 40.84], [-1.39, 3.61, 40.82], [-6.72, 3.62, 40.38], [0.0, 5.21, 40.38], [-12.05, 0.47, 39.95], [-3.14, 3.63, 39.93], [-4.93, 3.64, 39.11], [-9.48, 3.62, 39.12], [-2.71, 5.21, 39.0], [-7.26, 5.2, 39.01], [-9.04, 5.21, 38.2], [-0.14, 5.2, 38.17], [-5.47, 5.21, 37.74], [-12.19, 3.63, 37.74], [-10.8, 5.22, 37.31], [-1.89, 5.21, 37.28], [-3.68, 5.22, 36.46], [-8.23, 5.21, 36.47], [-1.45, 3.63, 36.36], [-6.0, 0.45, 36.37], [-7.79, 0.46, 35.55], [-12.33, 3.61, 35.52], [-4.22, 3.62, 35.09], [-10.94, 5.21, 35.09], [-9.55, 0.47, 34.66], [-0.64, 3.63, 34.63], [-2.44, 3.61, 33.79], [-6.98, 3.63, 33.84], [-0.16, 5.21, 33.75], [-4.75, 5.21, 33.73], [-6.53, 5.22, 32.94], [-11.04, 5.24, 32.84], [-2.99, 5.19, 32.44], [-9.64, 3.64, 32.43], [-8.24, 5.21, 32.02], [-12.83, 5.17, 32.03], [-1.19, 5.07, 31.3], [-5.7, 5.26, 31.24], [-12.38, 3.63, 31.05], [-3.44, 0.43, 31.02], [-5.22, 0.48, 30.23], [-9.67, 3.7, 30.17], [-1.71, 3.57, 29.69], [-8.16, 5.25, 29.82], [-6.9, 0.5, 29.31], [-11.38, 3.62, 29.44], [-11.78, 5.24, 28.65], [-1.43, 5.26, 28.55]], "largest_force_eV_per_A": 0.021}, "notes_on_the_results": {"warnings": ["Over the whole zone, and with spin–orbit coupling, HSE06 leaves SnTe next to no gap, so it has no band edges to line up.", "The slab of InGaO₃ carries a field. The values are less sure for that.", "Alone, the slab of InGaO₃ has states deep in its gap, as a face that isn't fully reconstructed does. Its bare levels, the dipole and the work may therefore be far from a real surface's, and so may the line-up where the crystals hardly bond.", "The joined cell has rearranged, moving an atom of Sn in SnTe by 1.4 Å, and another search could end elsewhere."], "why_null": "Values of hse06_gap_eV, bare_ionisation_energy_eV, bare_electron_affinity_eV, valence_offset_eV, conduction_offset_eV and alignment that aren't known to be sound are left out."}, "run_times": ["structure search with the learned potential PET-MAD and D3 (200 atoms): 650 s on 16 vCPUs (AMD EPYC).", "r²SCAN+rVV10 potentials and edges of a bulk crystal in our DFT code, 2 runs (2 to 10 atoms): 4 to 6 s each on 16 vCPUs (AMD EPYC).", "HSE06 band edges of a bulk crystal in our DFT code, 2 runs (2 to 10 atoms): 4 to 8 s each on 16 vCPUs (AMD EPYC).", "r²SCAN+rVV10 relaxation of a slab in our DFT code, 3 runs (60 to 200 atoms): 67 to 820 s each on 16 vCPUs (AMD EPYC).", "r²SCAN+rVV10 single point of a slab in our DFT code, 3 runs (60 to 200 atoms): 60 to 410 s each on 16 vCPUs (AMD EPYC).", "HSE06 band edges of SnTe, at listed points and over the zone, in our DFT code (2 atoms): 7 s on 16 vCPUs (AMD EPYC).", "HSE06 band edges of SnTe over the zone, without and with spin–orbit coupling, each started from r²SCAN, in our DFT code (2 atoms): 16 s on 16 vCPUs (Intel Xeon).", "HSE06 band edges of InGaO₃, at listed points and over the zone, in our DFT code (10 atoms): 13 s on 16 vCPUs (AMD EPYC)."]}